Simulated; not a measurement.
{"material": "amorphous Si₅₂Ta₃₁Y₁₇ oxide", "family": "silicate, aluminate and oxynitride glasses", "design": {"Al": 0, "Mg": 0, "Sr": 0, "La": 0, "Y": 17, "Sc": 0, "Ta": 31, "Ti": 0, "nitrogen": 0}, "nominal_atomic_percent": {"Si": 16.94, "Ta": 10.1, "Y": 5.54, "O": 67.43}, "method": "One small cell of this glass, which a learned potential quenched from the melt. r²SCAN in the DFT code relaxed the atoms without spin, in a cell whose volume the potential had set, and HSE06 was run on the result. A gap lies between a cell's highest filled and lowest empty levels at Γ, so tail and defect states count. The formation energy is from the elements' crystals and O₂ and N₂ molecules, with no correction. The quench is many orders of magnitude faster than any real melt's, and the glass has no hydrogen or pores, so a deposited film may be denser or lighter. This composition may crystallise or unmix when it is really melted.", "check_against_measurements": "None of these values has been checked against measurements.", "atoms_in_the_cell": {"O": 52, "Si": 13, "Ta": 8, "Y": 4}, "shows_crystalline_order": false, "formation_energy_ev_per_atom": -3.031, "r2scan_gap_ev": 3.777, "hse06_gap_ev": 4.948, "relaxation": {"converged": true, "steps": 11, "energy_change_ev": -0.237, "largest_force_left_ev_per_angstrom": 0.033}, "structure_from_the_learned_potential": {"cubic_cell_side_angstrom": 10.433, "positions_angstrom": {"O": [[6.927, 10.069, 2.442], [9.727, 7.456, 7.388], [7.772, 7.717, 5.8], [1.208, 7.447, 9.735], [1.332, 4.749, 7.271], [6.613, 5.58, 4.816], [1.995, 0.749, 6.796], [5.092, 3.589, 4.496], [10.0, 0.009, 7.442], [5.659, 6.66, 8.727], [9.882, 5.489, 5.203], [0.871, 1.96, 8.857], [0.496, 7.38, 3.335], [1.193, 4.767, 0.745], [9.923, 4.598, 8.917], [8.171, 3.859, 2.981], [8.432, 2.011, 8.443], [4.059, 1.147, 5.121], [1.552, 9.875, 9.06], [6.295, 3.575, 8.896], [6.499, 7.842, 3.416], [8.089, 4.921, 7.363], [3.525, 3.453, 7.867], [7.506, 5.332, 10.297], [5.728, 2.502, 6.697], [1.65, 6.568, 5.475], [4.408, 0.363, 8.016], [0.932, 9.67, 2.002], [8.168, 10.173, 4.929], [2.317, 3.036, 5.495], [8.688, 2.943, 0.589], [8.767, 1.361, 2.858], [6.437, 0.804, 9.46], [8.587, 8.063, 1.67], [0.251, 2.959, 2.348], [0.064, 9.082, 5.226], [5.209, 7.504, 5.764], [5.957, 5.738, 2.118], [2.846, 8.074, 7.572], [3.738, 5.404, 6.243], [8.92, 10.235, 10.022], [5.562, 3.157, 1.862], [4.341, 4.908, 0.225], [2.934, 3.34, 1.985], [3.715, 8.536, 9.932], [1.444, 4.957, 3.454], [1.65, 0.659, 4.247], [4.022, 2.375, 10.211], [2.948, 8.585, 4.463], [6.539, 1.566, 4.245], [7.58, 9.76, 7.782], [6.161, 8.039, 0.713]], "Si": [[8.008, 0.495, 8.92], [2.717, 4.155, 6.602], [7.107, 8.493, 2.04], [9.108, 2.764, 2.162], [6.573, 7.221, 4.875], [0.666, 6.092, 4.266], [7.621, 0.522, 3.624], [4.223, 3.445, 0.999], [1.451, 4.041, 2.135], [0.97, 0.592, 8.051], [5.339, 2.114, 5.156], [2.33, 8.418, 9.154], [2.469, 1.392, 5.41]], "Ta": [[5.02, 1.987, 8.571], [6.364, 4.322, 3.219], [8.249, 3.72, 9.337], [3.281, 7.384, 5.916], [8.97, 9.149, 6.372], [5.873, 6.136, 0.142], [9.858, 5.634, 7.141], [1.256, 9.229, 3.76]], "Y": [[1.601, 3.844, 9.36], [5.9, 4.968, 7.088], [10.21, 8.749, 0.44], [5.484, 9.081, 8.937]]}}, "structure_relaxed_by_dft": {"cubic_cell_side_angstrom": 10.433, "positions_angstrom": {"O": [[6.849, 10.061, 2.432], [9.735, 7.439, 7.351], [7.763, 7.763, 5.808], [1.211, 7.458, 9.727], [1.315, 4.752, 7.241], [6.675, 5.59, 4.839], [2.023, 0.738, 6.782], [5.162, 3.641, 4.702], [10.018, 0.018, 7.397], [5.657, 6.629, 8.768], [9.869, 5.537, 5.168], [0.891, 1.965, 8.826], [0.571, 7.4, 3.29], [1.17, 4.739, 0.759], [9.914, 4.624, 8.889], [8.195, 3.851, 2.954], [8.45, 2.031, 8.467], [4.082, 1.144, 5.123], [1.522, 9.877, 9.055], [6.309, 3.604, 8.881], [6.495, 7.837, 3.434], [8.071, 4.935, 7.358], [3.552, 3.479, 7.854], [7.528, 5.332, 10.35], [5.783, 2.355, 6.761], [1.646, 6.587, 5.456], [4.376, 0.349, 8.114], [0.959, 9.678, 1.984], [8.115, 10.229, 4.899], [2.344, 3.037, 5.497], [8.704, 2.959, 0.558], [8.723, 1.321, 2.769], [6.444, 0.83, 9.468], [8.587, 8.101, 1.72], [0.247, 2.9, 2.369], [10.426, 9.115, 5.136], [5.204, 7.501, 5.759], [6.0, 5.69, 2.184], [2.827, 8.097, 7.535], [3.711, 5.418, 6.233], [8.878, 10.201, 10.01], [5.513, 3.128, 1.998], [4.387, 4.879, 0.328], [2.905, 3.301, 2.02], [3.705, 8.549, 9.897], [1.414, 4.926, 3.457], [1.691, 0.673, 4.21], [4.048, 2.372, 10.257], [2.953, 8.585, 4.442], [6.538, 1.637, 4.198], [7.576, 9.823, 7.736], [6.174, 7.993, 0.727]], "Si": [[8.016, 0.506, 8.909], [2.705, 4.159, 6.604], [7.096, 8.482, 2.062], [9.104, 2.749, 2.13], [6.576, 7.221, 4.892], [0.674, 6.116, 4.235], [7.563, 0.536, 3.569], [4.215, 3.413, 1.074], [1.424, 4.004, 2.131], [0.987, 0.592, 8.029], [5.361, 2.103, 5.203], [2.309, 8.437, 9.128], [2.489, 1.396, 5.397]], "Ta": [[5.025, 1.959, 8.62], [6.398, 4.297, 3.268], [8.256, 3.737, 9.306], [3.272, 7.398, 5.893], [8.949, 9.221, 6.313], [5.889, 6.106, 0.139], [9.827, 5.641, 7.088], [1.264, 9.262, 3.722]], "Y": [[1.591, 3.854, 9.341], [5.853, 4.858, 7.011], [10.206, 8.733, 0.451], [5.505, 9.079, 9.005]]}}, "run_times": ["a learned potential's quench at 7 K/ps in LAMMPS, 4 melts to a run, 4 runs (396 to 399 atoms): 3,634 to 4,031 s each on 4 vCPUs (AMD EPYC).", "a learned potential's quench of 6 small cells in LAMMPS (80 atoms): 263 s on 4 vCPUs (AMD EPYC).", "r²SCAN relaxation, 6 runs (76 to 80 atoms): 75 to 226 s each on 16 vCPUs (Intel Xeon).", "r²SCAN single point, 6 runs (76 to 80 atoms): 9 to 28 s each on 16 vCPUs (Intel Xeon).", "HSE06 single point, 6 runs (76 to 80 atoms): 18 to 38 s each on 16 vCPUs (Intel Xeon)."]}